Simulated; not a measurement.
{"series": "Ordered monolayers: R = 11-aminoundecyl; bare Ir(111); 4.49 molecules per nm²", "what_changes": "the head", "about": "These values are gathered from the members' own records, and the series may have further members that aren't given here. A pair of members is compared in the methods that have both. The methods disagree on it if two put it in opposite orders, each by more than any stated margin, and it's otherwise too close to tell if one is within that margin. Signs are counted likewise. A percentage is null where the mean size is within the margin. Agreement between methods doesn't show that they're right.", "quantities": [{"quantity": "the energy of the equation, per molecule, in eV", "methods_and_checks": ["Plane-wave PAW DFT in VASP 6.6.1, at 0 K with no vibrations. rev-vdW-DF2 relaxed the structures, and r²SCAN+rVV10, optB88-vdW and BEEF-vdW are single points on those. These calculations missed our marks against measured monolayers, as their changes of work function are off by 69 to 87%, mostly too negative, and their energies are unchecked. A second, harder search of 55 random layers found a packing over 0.1 eV lower for 3 of them, by up to 0.3 eV (16%). It moved their changes of work function, which depend strongly on the packing, by about 0.14 eV (12%) on average, and by up to 1.6 eV."], "members": [{"member": "R–COOH → RCOO* + ½ H₂", "rev-vdW-DF2": -1.71, "r²SCAN+rVV10": -1.89, "optB88-vdW": -2.17, "BEEF-vdW": -1.2}, {"member": "R–PO(OH)₂ → RPO₃H* + ½ H₂", "rev-vdW-DF2": -2.22, "r²SCAN+rVV10": -2.45, "optB88-vdW": -2.71, "BEEF-vdW": -1.54}, {"member": "R–SH → RS* + ½ H₂", "rev-vdW-DF2": -2.72, "r²SCAN+rVV10": -2.89, "optB88-vdW": -3.03, "BEEF-vdW": -2.09}], "agreement": {"margin": 0.1, "all methods": {"on_each_member's_sign": {"agree": 3, "disagree": 0}, "on_each_pair's_order": {"agree": 3, "disagree": 0}}, "r²SCAN+rVV10 against rev-vdW-DF2": {"on_each_member's_sign": {"agree": 3, "disagree": 0}, "on_each_pair's_order": {"agree": 3, "disagree": 0}, "mean_difference": -0.193, "mean_absolute_difference_as_percent_of_the_mean_size": 8.7, "mean_absolute_difference_in_changes_between_members_as_percent_of_their_mean_size": 5.9}, "optB88-vdW against rev-vdW-DF2": {"on_each_member's_sign": {"agree": 3, "disagree": 0}, "on_each_pair's_order": {"agree": 3, "disagree": 0}, "mean_difference": -0.42, "mean_absolute_difference_as_percent_of_the_mean_size": 18.9, "mean_absolute_difference_in_changes_between_members_as_percent_of_their_mean_size": 17.8}, "BEEF-vdW against rev-vdW-DF2": {"on_each_member's_sign": {"agree": 3, "disagree": 0}, "on_each_pair's_order": {"agree": 3, "disagree": 0}, "mean_difference": 0.607, "mean_absolute_difference_as_percent_of_the_mean_size": 27.4, "mean_absolute_difference_in_changes_between_members_as_percent_of_their_mean_size": 16.8}}}, {"quantity": "the change of work function, in eV", "methods_and_checks": ["Plane-wave PAW DFT in VASP 6.6.1, at 0 K with no vibrations. rev-vdW-DF2 relaxed the structures, and r²SCAN+rVV10, optB88-vdW and BEEF-vdW are single points on those. These calculations missed our marks against measured monolayers, as their changes of work function are off by 69 to 87%, mostly too negative, and their energies are unchecked. A second, harder search of 55 random layers found a packing over 0.1 eV lower for 3 of them, by up to 0.3 eV (16%). It moved their changes of work function, which depend strongly on the packing, by about 0.14 eV (12%) on average, and by up to 1.6 eV."], "members": [{"member": "R–COOH → RCOO* + ½ H₂", "rev-vdW-DF2": -2.36, "r²SCAN+rVV10": -2.36, "optB88-vdW": -2.3, "BEEF-vdW": -2.18}, {"member": "R–PO(OH)₂ → RPO₃H* + ½ H₂", "rev-vdW-DF2": -2.56, "r²SCAN+rVV10": -2.54, "optB88-vdW": -2.51, "BEEF-vdW": -2.37}, {"member": "R–SH → RS* + ½ H₂", "rev-vdW-DF2": -2.36, "r²SCAN+rVV10": -2.35, "optB88-vdW": -2.3, "BEEF-vdW": -2.18}], "agreement": {"margin": 0.3, "all methods": {"on_each_member's_sign": {"agree": 3, "disagree": 0}, "on_each_pair's_order": {"agree": 0, "disagree": 0, "too_close_to_tell": 3}}, "r²SCAN+rVV10 against rev-vdW-DF2": {"on_each_member's_sign": {"agree": 3, "disagree": 0}, "on_each_pair's_order": {"agree": 0, "disagree": 0, "too_close_to_tell": 3}, "mean_difference": 0.01, "mean_absolute_difference_as_percent_of_the_mean_size": 0.4, "mean_absolute_difference_in_changes_between_members_as_percent_of_their_mean_size": null}, "optB88-vdW against rev-vdW-DF2": {"on_each_member's_sign": {"agree": 3, "disagree": 0}, "on_each_pair's_order": {"agree": 0, "disagree": 0, "too_close_to_tell": 3}, "mean_difference": 0.0567, "mean_absolute_difference_as_percent_of_the_mean_size": 2.3, "mean_absolute_difference_in_changes_between_members_as_percent_of_their_mean_size": null}, "BEEF-vdW against rev-vdW-DF2": {"on_each_member's_sign": {"agree": 3, "disagree": 0}, "on_each_pair's_order": {"agree": 0, "disagree": 0, "too_close_to_tell": 3}, "mean_difference": 0.183, "mean_absolute_difference_as_percent_of_the_mean_size": 7.6, "mean_absolute_difference_in_changes_between_members_as_percent_of_their_mean_size": null}}}]}